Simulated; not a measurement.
{"reaction": "BBr3 + SiH2Cl2 → BBr2Cl + SiH2BrCl", "what": "Exchange of ligands in the gas: Br on B changes places with Cl on the Si of SiH2Cl2.", "about": "One reaction of two uncharged molecules in the gas. The first is a precursor for atomic layer or chemical vapour deposition, a fragment of one or the product of its earlier exchanges, and the other a co-reactant, etchant, by-product or radical that it may meet. Such reactions run where doses overlap, and are only analogues of those on a surface. The reaction was listed by rule, so the same pair may react faster in another way, and its molecules may never have been made. Each is taken as a monomer, though some, such as BH3 and many of Al's, dimerise. Formulas show which atoms are joined, and no multiple bonds.", "method": {"program": "PySCF 2.15.1, in Gaussian basis sets with density fitting. Elements beyond Kr have scalar-relativistic core potentials, and lighter ones no relativity.", "search": "The learned potential OrbMol-v2 searched each molecule's shapes, conformers and spins. It sought the path from random guesses with the bonds half made, and by drawing the free molecules together, and followed each saddle down on both sides. Isomers of one complex are taken to interconvert freely.", "structures": "The lowest few forms of each molecule and the lowest path's saddles were relaxed in ωB97X-D3(BJ), in def2-TZVP with def2-SVP on C and H. So were that path's intermediates, and the reactants' complex and the deepest one where the potential binds them by over 34 kJ/mol, in one whole spin. That functional also gave the harmonic vibrations (by finite differences), the dipoles, the Mayer bond orders and the Hirshfeld charges, whose free atoms are spherical, spin-restricted Hartree–Fock ones.", "energies": "Single points on those structures in def2-TZVPD, with no counterpoise correction. ωB97M-V is the main method, and each molecule has the spin that is lowest in it. Open shells are unrestricted, and so is a singlet saddle, pair's complex or molecule with a partly filled d shell, where ωB97X-D3(BJ) finds that lower. Those states were tested for stability only in that functional, from which the others start. The d⁰ molecules of Cr, Ru and Os were tested too, unless a doubt says otherwise, but are taken as open shells only where all four functionals prefer that by 8 kJ/mol or more, since exact exchange favours it. Other singlet molecules are restricted and untested. r²SCAN has no exact exchange, and usually puts barriers too low. Spin–orbit coupling is left out, but for the levels of free O, OH and halogen atoms, which are from separate first-order PBE0 runs in our DFT code.", "CCSD(T)": "On restricted Hartree–Fock orbitals with a frozen core, in def2-TZVPP, plus MP2's change on going to def2-QZVPP. It isn't extrapolated to a complete basis. Transition metals' outer s and p shells, and the d shells of Ga to Br and In to I, are correlated in these valence bases with no counterpoise correction, which overbinds their saddles and complexes (by up to 26 kJ/mol, or 39%, in a few tests in MP2).", "thermal_terms": "Ideal gases at 1 bar, of rigid rotors with unscaled harmonic vibrations, each in one conformer. The entropy of modes under about 100 cm⁻¹ is damped by Grimme's formula. All the methods share these terms.", "rates": "Transition-state theory from the free reactants over each saddle, with Eckart's tunnelling. That is in series with their meeting, as hard spheres 5 Å across, and with the products' parting, by detailed balance with such a meeting (or for a single product, with its falling apart at kT/h). They're forward rates, in the limit of high pressure, with any complex in a steady state. An error of 10 kJ/mol changes one eightfold at 300 °C. The shared entropies' error can be tenfold too, and isn't in the spread."}, "known_errors": ["Against measurements on small molecules, ωB97M-V missed three of our five marks. Its reaction enthalpies are off by 7 kJ/mol on average (8%) in 27 cases with no transition metal, which passed, and by 20 (24%) in 14 with one, which missed. Its 16 rates of abstraction are off threefold on average, which passed. Its 12 other rates are off twentyfold, and their changes between like cases by 106%, which missed. The worst are its only two of transition metals: Ti(NMe2)4 with NH3 is ten million times too slow, for no known reason, and Fe(CO)4 with H2, which changes spin, 20,000 times too fast. Its 20 activation energies are off by 7 kJ/mol (42%), which missed. In that order CCSD(T), which lacks that Ti case, is off by 6%, 16%, elevenfold, eightfold and 21%. Four more cases have no calculated rate. Nearly all the rates are of silanes and germanes, and none is of Mo, W, Ru, Rh or Ir, nor of an exchange between centres, a silylation, an addition to an oxo or a transfer of O.", "In 47 random cases with a rate, most of them small, a separate search from other random starts gave one over ten times higher in 1 (2%), by 300,000 times, and over ten times lower in 2.", "DFT refines only the potential's lowest saddle for a stage, unless that fails. "], "molecules": {"BBr3": {"spin": "singlet", "reacting_bonds": ["B–Br 1.89 Å, order 1.38"], "charges_e": ["B +0.09"], "dipole_D": 0.0, "symmetry_number": 6}, "SiH2Cl2": {"spin": "singlet", "reacting_bonds": ["Si–Cl 2.04 Å, order 1.18"], "charges_e": ["Si +0.35"], "dipole_D": 1.23, "symmetry_number": 2}, "BBr2Cl": {"spin": "singlet", "reacting_bonds": ["B–Cl 1.73 Å, order 1.36"], "charges_e": ["B +0.11"], "dipole_D": 0.04, "symmetry_number": 2}, "SiH2BrCl": {"spin": "singlet", "reacting_bonds": ["Si–Br 2.20 Å, order 1.18"], "charges_e": ["Si +0.33"], "dipole_D": 1.2, "symmetry_number": 1}}, "reaction_enthalpy_at_298_K_kJ_mol": {"ωB97M-V": -6.3, "PW6B95-D3(BJ)": -6.2, "PBE0-D3(BJ)": -6.7, "r²SCAN-D4": -5.8, "CCSD(T)": -3.7, "range": "3.0 kJ/mol, of values near zero", "signs": "agree"}, "of_which_zero_point_kJ_mol": 0.3, "reaction_entropy_at_298_K_J_mol_K": 15.1, "ωB97M-V_reaction_free_energy_at_1_bar_kJ_mol": {"100 °C": -12.0, "200 °C": -13.5, "300 °C": -15.1, "400 °C": -16.7}, "paths": [{"whole_spin": "singlet", "tries": 192, "path": "The lowest found. A lower one may exist.", "stages": [{"saddle_between": "the reactants' complex and the products' complex, by descents in DFT", "imaginary_mode_cm-1": "146i", "enthalpy_over_the_free_reactants_at_298_K_kJ_mol": {"ωB97M-V": 104.5, "PW6B95-D3(BJ)": 101.7, "PBE0-D3(BJ)": 94.1, "r²SCAN-D4": 106.1, "CCSD(T)": 111.3, "range": "17.2 kJ/mol, 17% of their mean size", "signs": "agree"}, "of_which_zero_point_kJ_mol": 2.5, "entropy_at_298_K_J_mol_K": -171.6, "parting": ["B–Br 2.06 Å, order 0.91", "Si–Cl 2.32 Å, order 0.67"], "forming": ["B–Cl 1.94 Å, order 0.82", "Si–Br 2.56 Å, order 0.60"], "charge_on_the_first_reactants_atoms_e": -0.13, "structure_Å": "Br 0.00 0.00 0.00; B 1.78 -0.74 -0.70; Br 2.16 -2.52 -0.01; Br 3.21 0.58 -0.53; Cl -2.33 1.16 -1.86; Si -0.38 0.81 -2.40; H 0.50 1.97 -2.17; H -0.60 0.51 -3.83; Cl 1.23 -0.86 -2.56"}]}], "rates": {"°C": [100, 200, 300, 400], "log10_rate_constant_cm3_per_molecule_and_s": {"ωB97M-V": [-30.1, -26.8, -24.7, -23.2], "PW6B95-D3(BJ)": [-29.7, -26.5, -24.4, -23.0], "PBE0-D3(BJ)": [-28.6, -25.7, -23.7, -22.4], "r²SCAN-D4": [-30.3, -27.0, -24.8, -23.3], "CCSD(T)": [-31.0, -27.6, -25.3, -23.7], "range": [2.4, 1.9, 1.6, 1.3]}, "ωB97M-V_log10_chance_per_collision": [-20.5, -17.3, -15.2, -13.7], "ωB97M-V_limited_at_300_°C_by": "a saddle", "ωB97M-V_tunnelling_factor_at_the_highest_saddle": [1.0, 1.0, 1.0, 1.0]}, "run_times": ["search over shapes, conformers and spins, with the learned potential OrbMol-v2, 4 runs (4 to 5 atoms): 12 to 20 s each on 4 vCPUs (AMD EPYC, Intel Xeon).", "ωB97X-D3(BJ) relaxations and vibrations, and single points in four functionals, in PySCF, 2 runs (4 atoms): 113 to 130 s each on 8 vCPUs (AMD EPYC).", "ωB97X-D3(BJ) relaxations and vibrations, and single points in four functionals, in PySCF, 2 runs (5 atoms): 66 to 103 s each on 4 vCPUs (AMD EPYC).", "search for a reaction's path, with the learned potential OrbMol-v2, 2 runs (9 atoms): 149 to 294 s each on 16 vCPUs (AMD EPYC).", "ωB97X-D3(BJ) saddle search and vibrations, and single points in four functionals, in PySCF (9 atoms): 3,061 s on 8 vCPUs (AMD EPYC).", "CCSD(T) in a triple-zeta basis, and MP2 in that and a quadruple-zeta one, in PySCF (9 atoms): 1,201 s on 32 vCPUs (AMD EPYC).", "CCSD(T) in a triple-zeta basis, and MP2 in that and a quadruple-zeta one, in PySCF, 2 runs (4 atoms): 172 to 186 s each on 8 vCPUs (AMD EPYC).", "CCSD(T) in a triple-zeta basis, and MP2 in that and a quadruple-zeta one, in PySCF, 2 runs (5 atoms): 63 to 89 s each on 4 vCPUs (AMD EPYC)."]}